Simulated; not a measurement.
{"formula": "WNi6Ag", "space_group": "P4/mmm", "property": "Bader charges", "method": {"name": "r²SCAN, with Bader's analysis of the density", "program": "our DFT code", "known_error": "In our tests on over 100 crystals, our DFT code's and VASP's mean charges of an element differed by 0.01 e in the median, and by about 0.3 e at most, in perchlorates, where our DFT code's match a calculation with all the electrons."}, "notes": ["Sites are numbered by element in the order of the structure's list, and are given only where an element's atoms differ by 0.05 e or more.", "A Bader charge is not an oxidation state: in a salt it's usually smaller, and in an alloy it also counts how the atoms share the space.", "Our own script averages the atoms' charges, and gives any maximum of the density on a bond between two like atoms of a non-metal or metalloid to those atoms.", "Electrons between the atoms, as in an electride, count as an atom's unless the density has a maximum there.", "The values leave out spin–orbit coupling."], "caution": "The crystal's structure or ground state is in some doubt; see the notes after the results.", "structure": {"cell": {"a": 3.62, "c": 7.212}, "sites": [["W", "1a", 0, 0, 0], ["Ni", "1c", 0.5, 0.5, 0], ["Ni", "1d", 0.5, 0.5, 0.5], ["Ni", "4i", 0, 0.5, 0.2381], ["Ag", "1b", 0, 0, 0.5]], "relaxed_in": "r²SCAN", "starting_structure": "a guess, made by putting other elements into a known structure and scaling its cell"}, "values": {"mean_charges_e": {"W": 0.88, "Ni": -0.12, "Ag": -0.17}, "charges_of_unlike_sites_e": {"Ni1": -0.23, "Ni2": 0.04, "Ni3": -0.13}, "mean_basin_volumes_Å3": {"W": 13.2, "Ni": 11.1, "Ag": 14.7}}, "ground_state": {"method": "r²SCAN", "program": "our DFT code", "energy_above_hull_meV_per_atom": 104, "magnetic_order": "antiferromagnetic", "kind_of_order_is_decided_in_this_method": false}, "notes_on_the_results": {"notes": ["The remaining notes are on the crystal's structure and ground state.", "The magnetic order is undecided, since the lowest states are too close to rank with confidence. Only some starts reach its moments, and DFT often gives such a metal moments that the real one lacks, so this one's may not be real."]}, "run_times": {"this_property": ["Our DFT code, r²SCAN single point with Bader charges (16 atoms, 490 k-points, spin-polarised): 47 s on 16 vCPUs (AMD EPYC)."]}}